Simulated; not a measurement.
{"material": "P4₂/mnm RuO₂(100) on Fm-3m CrN(100)", "family": "metals on semiconductors and insulators", "design": {"substrate": "CrN", "film": "RuO2", "fit": 1}, "method": "Our DFT code. r²SCAN+rVV10 with PAW at 480 eV and a dipole correction, on two stoichiometric slabs that meet at one interface, in vacuum. A metal's slab is about 12 Å thick, and another's about 18 to 22 Å, or less in the densest crystals. The learned potential PET-MAD, with D3, thins the strained film, relaxes each slab's far face, and searches the placings of a few stored endings. It moves a magnetic metal, and some other magnets, only as a whole, and those thin as a usual metal does. For up to three pairs of endings, DFT then relaxes up to 6 Å on each side of the interface, with the rest of the film rigid, and the same atoms of each slab alone. The values are those of the pair with the highest work of separation less the cost of its two cuts, which is the potential's less what the bare slabs gain in DFT. Band edges are the unstrained bulk crystals' in HSE06, plus spin–orbit shifts from r²SCAN in VASP where an element is as heavy as Cu (in a magnet, only with Se, Br, Te or I). They are lined up by the atoms' potentials in each slab's middle, and followed to the interface along any field there. Where a metal's carriers enter r²SCAN's own bands, they are read just behind the relaxed atoms. The crystals were relaxed once beforehand in VASP's r²SCAN+rVV10, and PET-MAD ranked their faces.", "check_against_measurements": {"summary": "The barriers were compared with published measurements on 249 pairs, whatever face was measured and with a pair's two barriers related by its measured gap, and were 0.45 eV off for electrons and 0.53 for holes (root mean square), with the largest misses on wide gaps. Their differences between two substrates under one metal beat predicting none, though for electrons only narrowly without the gaps of over 5 eV, but those between two metals on one substrate didn't: they were 0.44 eV off against 0.38, though 70% of those measured at 0.2 eV or more had the right sign. The works were compared with those of 62 pairs, mostly from liquid drops on ceramics or glass and then raised by 28% (the median by which the solid metals' calculated surface energies exceed their liquids' measured surface tensions), and were 0.76 J/m² too high on average, most of all on nitrides, SiC and diamond, and their differences were worse than predicting none (1.04 against 0.54 J/m²). The dipole is unchecked. Where two metals' barriers were calculated to differ by 0.65 eV or more, the measured difference was typically a third of that, so a ranking of metals is the calculation's, and may not hold in real contacts. The 25 electron barriers that were calculated at 0.6 eV or less, with 1.5 eV or more for holes, were 0.5 eV too low on average. About a fifth of the library was added after this comparison: most of its magnets, ordered alloys and semimetals, every crystal of over 24 atoms, and those with Pr, Nd or a noble gas. Eleven electron barriers with those metals, seven of them Cr's, were then 0.77 eV off, or 0.43 without Cr on BN, which was 2.2 eV too low. Three more were stopped unfinished.", "properties": {"electron barrier": {"bar": "missed, with an error in a change of substrate of 0.63 eV, against a bar of 0.40 and 1.31 for predicting no change", "least_change_taken_as_resolved": "0.65 eV"}, "hole barrier": {"bar": "missed, with an error in a change of substrate of 0.80 eV, against a bar of 0.40 and 1.71 for predicting no change", "least_change_taken_as_resolved": "0.8 eV"}}, "failed": {"a barrier's change between two metals on one substrate": "an error of 0.44 eV, against a bar of 0.40 and 0.38 for predicting no change", "work of separation": "an error in a change of 1.04 J/m², against a bar of 0.45 and 0.54 for predicting no change"}}, "known_limit": "Against measurements of liquid metals on crystals with a gap, this method's works of separation did worse than predicting no change. They are those of ideal, clean faces, and can be many times the measured ones, above all on diamond, SiC and nitrides. Our DFT code often warns that a k-mesh, which is shifted off Γ, lacks the crystal's symmetry. For 107 bulk crystals with that warning, the HSE06 gaps were within 0.1 eV of VASP's. Its effect on the slabs is untested.", "no_result": "The electrons did not reach self-consistency.", "run_times": ["structure search with the learned potential PET-MAD and D3 (204 atoms): 287 s on 16 vCPUs (AMD EPYC).", "r²SCAN+rVV10 potentials and edges of a bulk crystal in our DFT code (4 atoms): 5 s on 16 vCPUs (AMD EPYC).", "HSE06 band edges of a bulk crystal in our DFT code (4 atoms): 26 s on 16 vCPUs (Intel Xeon).", "r²SCAN+rVV10 relaxation of a slab in our DFT code (204 atoms): 21,537 s on 60 vCPUs (Intel Xeon).", "r²SCAN+rVV10 relaxation of a slab in our DFT code, with no result: 16,540 s on 60 vCPUs (Intel Xeon).", "r²SCAN+rVV10 relaxation of a slab in our DFT code, 2 runs (72 to 132 atoms): 211 to 334 s each on 16 vCPUs (AMD EPYC, Intel Xeon).", "r²SCAN+rVV10 single point of a slab in our DFT code (132 atoms): 51 s on 60 vCPUs (AMD EPYC).", "r²SCAN+rVV10 single point of a slab in our DFT code (72 atoms): 61 s on 16 vCPUs (Intel Xeon)."]}